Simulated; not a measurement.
{"series": "Paramagnetic pairs with Si on a site of Hf in monoclinic HfO₂, at the charge +2", "what_changes": "its partner (a small v is a vacancy)", "about": "These values are gathered from the members' own records, and the series may have further members that aren't given here. A pair of members is compared in the methods that have both. The methods disagree on it if two put it in opposite orders, each by more than any stated margin, and it's otherwise too close to tell if one is within that margin. Signs are counted likewise. A percentage is null where the mean size is within the margin. Agreement between methods doesn't show that they're right.", "quantities": [{"quantity": "the principal hyperfine coupling of ¹⁷⁷Hf, for the shell and along the axis where it's largest in HSE06, in MHz", "methods_and_checks": ["These are calculated by DFT in VASP, in HSE06, a dielectric-dependent PBE0, r²SCAN and PBEsol, all at HSE06's static structure, with no spin–orbit coupling. Even in the hybrids, a small isotropic part can be off by tens of per cent or more for that reason, as each record's tests on radicals show. Each cell has one k-point. For the same spin density a coupling goes as 1/S. Against measured couplings, HSE06's median error in size was 7% for nuclei other than transition-metal guests' own, which passed our check, and 39% for those, which missed it: d³ and d⁵ ions were too small, and the d⁷ and d⁸ ions of Co, Ni and Cu too large."], "members": [{"member": "Cu_i, S = 1/2", "note": "the PAW file's error in its metal's a is large", "HSE06": 4.26, "DD-PBE0": 4.33, "r²SCAN": 3.98, "PBEsol": 4.25}, {"member": "N_O, S = 1/2", "note": "on site 2 of O's 2 kinds (3 Hf at a mean 2.08 Å in the crystal)", "HSE06": -11.8, "DD-PBE0": -11.5, "r²SCAN": -13.1, "PBEsol": -10.0}, {"member": "N_i, S = 1/2", "HSE06": 27.0, "DD-PBE0": 27.5, "r²SCAN": 28.5, "PBEsol": 31.9}], "agreement": {"margin": 1.0, "all methods": {"on_each_member's_sign": {"agree": 3, "disagree": 0}, "on_each_pair's_order": {"agree": 3, "disagree": 0}}, "DD-PBE0 against HSE06": {"on_each_member's_sign": {"agree": 3, "disagree": 0}, "on_each_pair's_order": {"agree": 3, "disagree": 0}, "mean_difference": 0.29, "mean_absolute_difference_as_percent_of_the_mean_size": 2.0, "mean_absolute_difference_in_changes_between_members_as_percent_of_their_mean_size": 1.1}, "r²SCAN against HSE06": {"on_each_member's_sign": {"agree": 3, "disagree": 0}, "on_each_pair's_order": {"agree": 3, "disagree": 0}, "mean_difference": -0.0267, "mean_absolute_difference_as_percent_of_the_mean_size": 7.2, "mean_absolute_difference_in_changes_between_members_as_percent_of_their_mean_size": 7.2}, "PBEsol against HSE06": {"on_each_member's_sign": {"agree": 3, "disagree": 0}, "on_each_pair's_order": {"agree": 3, "disagree": 0}, "mean_difference": 2.23, "mean_absolute_difference_as_percent_of_the_mean_size": 15.6, "mean_absolute_difference_in_changes_between_members_as_percent_of_their_mean_size": 12.7}}}, {"quantity": "the principal hyperfine coupling of ¹⁷O, for the shell and along the axis where it's largest in HSE06, in MHz", "methods_and_checks": ["These are calculated by DFT in VASP, in HSE06, a dielectric-dependent PBE0, r²SCAN and PBEsol, all at HSE06's static structure, with no spin–orbit coupling. Even in the hybrids, a small isotropic part can be off by tens of per cent or more for that reason, as each record's tests on radicals show. Each cell has one k-point. For the same spin density a coupling goes as 1/S. Against measured couplings, HSE06's median error in size was 7% for nuclei other than transition-metal guests' own, which passed our check, and 39% for those, which missed it: d³ and d⁵ ions were too small, and the d⁷ and d⁸ ions of Co, Ni and Cu too large."], "members": [{"member": "Cu_i, S = 1/2", "note": "the PAW file's error in its metal's a is large", "HSE06": -72.4, "DD-PBE0": -73.1, "r²SCAN": -81.7, "PBEsol": -76.4}, {"member": "N_O, S = 1/2", "note": "on site 2 of O's 2 kinds (3 Hf at a mean 2.08 Å in the crystal)", "HSE06": -82.2, "DD-PBE0": -81.0, "r²SCAN": -89.7, "PBEsol": -71.8}, {"member": "N_i, S = 1/2", "HSE06": -96.9, "DD-PBE0": -95.1, "r²SCAN": -103.0, "PBEsol": -80.6}], "agreement": {"margin": 1.0, "all methods": {"on_each_member's_sign": {"agree": 3, "disagree": 0}, "on_each_pair's_order": {"agree": 2, "disagree": 1}}, "DD-PBE0 against HSE06": {"on_each_member's_sign": {"agree": 3, "disagree": 0}, "on_each_pair's_order": {"agree": 3, "disagree": 0}, "mean_difference": 0.767, "mean_absolute_difference_as_percent_of_the_mean_size": 1.5, "mean_absolute_difference_in_changes_between_members_as_percent_of_their_mean_size": 10.2}, "r²SCAN against HSE06": {"on_each_member's_sign": {"agree": 3, "disagree": 0}, "on_each_pair's_order": {"agree": 3, "disagree": 0}, "mean_difference": -7.63, "mean_absolute_difference_as_percent_of_the_mean_size": 9.1, "mean_absolute_difference_in_changes_between_members_as_percent_of_their_mean_size": 13.1}, "PBEsol against HSE06": {"on_each_member's_sign": {"agree": 3, "disagree": 0}, "on_each_pair's_order": {"agree": 2, "disagree": 1}, "mean_difference": 7.57, "mean_absolute_difference_as_percent_of_the_mean_size": 12.2, "mean_absolute_difference_in_changes_between_members_as_percent_of_their_mean_size": 82.9}}}]}